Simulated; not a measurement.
{"property": "nucleation of a metal on a surface: a small cluster, flat against heaped", "metal": "Mo", "atoms": 2, "substrate": "bare rutile TiO₂(110)", "series": ["Mo clusters on bare rutile TiO₂(110), by the number of atoms", "Clusters of 2 atoms on bare rutile TiO₂(110), by the metal", "Clusters of 2 Mo atoms, by the substrate"], "slab": "The slab was cut from the bulk crystal, with 3 trilayers, of which the lowest is held. Its back has split water, which stands in for the crystal below. Its cell has 126 atoms. Binding on this face swings with the number of layers. The slab's highest filled level lies in its lower half, about 0.3 eV inside the upper half's gap.", "method": "Plane-wave PAW DFT, with a dipole correction, a 2×2 k-mesh and 0.03 eV of Gaussian smearing, from which the energies are extrapolated to none. r²SCAN+rVV10 (cutoff 570 eV) chose the structures. PBEsol (510 eV) and rev-vdW-DF2 (510 eV) relaxed those again wherever they give a value, with no wider search. All are on r²SCAN+rVV10's lattice. HSE06+D3(BJ) (510 eV) gives single points on r²SCAN+rVV10's structures. In the DFT code each final energy had a search for lower electronic states with collinear spins, which doesn't try every magnetic order. There is no spin–orbit, zero-point or thermal term, and no vibrations were calculated. The free atom is in each method's lowest state, which needn't be the real atom's.", "search": "The learned potentials PET-MAD-S v1.6.0 and PET-OMat-S v1.0.0 (with D3) and a third one relaxed 350 random, grown and altered starts, and any that split or came within 4.3 Å of its periodic image was dropped. r²SCAN+rVV10 at 450 eV on a 1×1 k-mesh shifted off Γ began to relax 12 of their low structures, and went on with 4, of which 3 had the full settings. A potential also chose some of the relaxations' steps, but every structure here ends on DFT's own forces (at most 0.06 eV/Å, or 0.08 in the other relaxed methods).", "definitions": "A cluster is heaped if an atom sits on top of others, or stands over 1.2 Å above one and clearly further from the slab, so an upright one counts. Any other is called flat, and can be tilted, puckered or even three-dimensional. Either may be a saddle. One under which a bond of the slab has parted counts apart, as reacted. Reactions, alloying and defects weren't searched for. But for their difference, the energies are of the lower of flat and heaped, and a positive binding is a gain.", "known_errors": "This method missed our own marks against measurements. In r²SCAN+rVV10, dimers' binding on metals had a median error of 47% (0.09 eV; always guessing the measured median gives 34%), too strong in 6 of 14, with the right sign in 10 of 11 changes over 0.1 eV. Lone atoms' binding, nearly all on metals, had a median error of 26% (0.53 eV; always guessing the measured median gives 15%), too strong in 21 of 26, with the right sign in 48 of 62 changes over 0.1 eV. Whether the flat cluster of six is the lower gave the observed wetting in 50 of 59 pairs, and wrongly said 'wets' in 9 and 'does not wet' in 0, while guessing that metals alone are wetted gets 50. No nitride, silica or passivated face was among these. A search of twice the effort from another seed, on 25 random pairs of this sort, ended over 0.1 eV lower for 8 of 129 structures and as much higher for 1 (by at most 1.2 eV, or 11% of that one's binding against free atoms). It found 6 forms that the first hadn't, and missed 3. With a denser mesh (and a metal one layer thicker) or a wider sheet, the binding per atom of 12 clusters of four against free atoms moved by at most 0.09 eV (2%). Heaped less flat moved by at most 0.11 eV (10% of its mean size), but for one case whose new search missed the lowest heap, by 2.0 eV.", "doubts": ["Some of these results are doubtful; see the notes after them."], "energies_eV": {"binding per atom, against lone adatoms": {"r²SCAN+rVV10": 0.75, "PBEsol": 1.02, "HSE06+D3(BJ)": 0.9}, "binding of the last atom, against a lone adatom": {"r²SCAN+rVV10": 1.49, "PBEsol": 2.04, "HSE06+D3(BJ)": 1.8}, "energy per atom over the bulk metal": {"r²SCAN+rVV10": 2.81, "PBEsol": 2.93, "rev-vdW-DF2": 2.81}, "binding per atom, against free atoms": {"r²SCAN+rVV10": 3.17, "PBEsol": 4.19, "rev-vdW-DF2": 3.95, "HSE06+D3(BJ)": 3.13}}, "agreement_on_the_sign": {"binding per atom, against lone adatoms": "all 4 methods agree"}, "forms_not_found": {"heaped": "Of the heaped structures that r²SCAN+rVV10 followed, 1 became flat."}, "structures_in_r²SCAN+rVV10": {"surface_cell_ang": [[10.97, 0.0], [3.31, 10.46]], "flat": {"shape": "a line", "raised_atoms": 0, "distances_between_neighbours_ang": [2.36], "each_atom's_nearest_in_the_slab_ang": ["O 1.98, O 2.26", "O 1.99"], "heights_over_the_clean_slab's_highest_atom_but_H_ang": [0.56, 0.62], "largest_move_of_a_slab_atom_but_H_ang": 0.32, "bader_charge_e": 1.33, "atoms'_Hirshfeld_moments_muB": [1.1, -1.2], "moment_of_the_cell_muB": 0.0, "highest_filled_and_lowest_empty_level_on_the_mesh_from_the_vacuum_eV": [-4.63, -4.26], "binding_within_the_cluster_lifted_off_and_frozen_eV": 2.02, "binding_of_that_frozen_cluster_to_the_slab_eV": 4.33, "distance_to_its_periodic_image_ang": 9.5, "atoms_from_its_middle_ang": ["Mo 0.80 -0.87 -0.03", "Mo -0.80 0.87 0.03"], "nearest_slab_atoms_ang": ["O 0.71 -0.99 -2.01", "O -0.72 1.13 -1.94", "O 2.89 -1.50 -0.61", "O -2.91 1.65 -0.60", "O 0.65 -3.16 -0.60", "O -0.68 3.37 -0.60", "Ti -1.30 -0.81 -1.86", "Ti 1.29 0.94 -1.86", "Ti 1.97 -2.65 -1.95", "Ti -1.96 2.79 -1.86"]}}, "states_in_HSE06+D3(BJ)": {"flat": {"moment_of_the_cell_muB": 0.0, "highest_filled_and_lowest_empty_level_on_the_mesh_from_the_vacuum_eV": [-4.97, -3.83]}, "clean slab": {"band_edges_from_the_vacuum_on_a_2x2_mesh_through_Gamma_eV": [-8.27, -4.88]}}, "lone_adatom": {"binding_against_the_free_atom_eV": {"r²SCAN+rVV10": 2.43, "PBEsol": 3.17, "rev-vdW-DF2": 3.04, "HSE06+D3(BJ)": 2.23}, "in_r²SCAN+rVV10": {"each_atom's_nearest_in_the_slab_ang": ["O 1.90, O 1.90"], "heights_over_the_clean_slab's_highest_atom_but_H_ang": [1.19], "largest_move_of_a_slab_atom_but_H_ang": 0.28, "bader_charge_e": 1.14, "atoms'_Hirshfeld_moments_muB": [2.9], "moment_of_the_cell_muB": 3.0, "work_function_eV": 4.1}}, "free_atom's_unpaired_electrons": {"r²SCAN+rVV10": 6.0, "PBEsol": 6.0, "rev-vdW-DF2": 6.0, "HSE06+D3(BJ)": 6.0}, "bulk_metal_cohesive_energy_eV": {"r²SCAN+rVV10": 5.99, "PBEsol": 7.12, "rev-vdW-DF2": 6.76}, "clean_slab_in_r²SCAN+rVV10": {"band_edges_from_the_vacuum_on_a_2x2_mesh_through_Gamma_eV": [-7.53, -5.3]}, "notes_on_the_results": {"doubts": ["The program questioned the state or energy of the lone adatom in HSE06+D3(BJ) (changed_filling, excitonic_instability) and the flat cluster in HSE06+D3(BJ) (dispersion_reference_change)."]}, "run_times": ["relaxations with a learned potential, and not DFT, 5 runs (127 to 128 atoms): 1 to 27 s each on one shared H100.", "search for a cluster's structures on the learned potential PET-MAD-S v1.6.0, 2 runs (127 to 128 atoms): 446 to 1,012 s each on 8 vCPUs (AMD EPYC, Intel Xeon).", "search for a cluster's structures on the learned potential PET-OMat-S v1.0.0, 2 runs (127 to 128 atoms): 259 to 977 s each on 8 vCPUs (AMD EPYC, Intel Xeon).", "r²SCAN+rVV10 points of a first look at a cluster, in the DFT code, 9 runs (127 to 128 atoms): 214 to 1,015 s each on 8 vCPUs (AMD EPYC, Intel Xeon).", "r²SCAN+rVV10 points of a first look at a cluster (first steps chosen on PET-MAD-S v1.6.0, corrected to them), in the DFT code, 5 runs (127 to 128 atoms): 691 to 1,763 s each on 8 vCPUs (AMD EPYC, Intel Xeon).", "r²SCAN+rVV10 points of a first look at a cluster (first steps chosen on PET-OMat-S v1.0.0, corrected to them), in the DFT code, 6 runs (127 to 128 atoms): 237 to 995 s each on 8 vCPUs (AMD EPYC, Intel Xeon).", "r²SCAN+rVV10 points that relax a cluster, in the DFT code, 3 runs (127 to 128 atoms): 592 to 1,454 s each on 8 vCPUs (AMD EPYC, Intel Xeon).", "r²SCAN+rVV10 points that relax a cluster (first steps chosen on PET-MAD-S v1.6.0, corrected to them), in the DFT code, 3 runs (127 to 128 atoms): 331 to 1,158 s each on 8 vCPUs (AMD EPYC, Intel Xeon).", "r²SCAN+rVV10 points that relax a cluster, with the search for lower states, in the DFT code, 5 runs (127 to 128 atoms): 826 to 2,145 s each on 16 vCPUs (AMD EPYC, Intel Xeon).", "r²SCAN+rVV10 points that relax a cluster, with the search for lower states (first steps chosen on PET-MAD-S v1.6.0, corrected to them), in the DFT code, 2 runs (127 to 128 atoms): 1,395 to 6,072 s each on 16 vCPUs (AMD EPYC, Intel Xeon).", "PBEsol points that relax a cluster, with the search for lower states, in the DFT code, 2 runs (127 to 128 atoms): 347 to 3,766 s each on 16 vCPUs (AMD EPYC).", "rev-vdW-DF2 points that relax a cluster, with the search for lower states, in the DFT code, 2 runs (127 to 128 atoms): 341 to 1,242 s each on 16 vCPUs (AMD EPYC).", "HSE06+D3(BJ) single point of a cluster on its slab, with the search for lower states, in the DFT code, 2 runs (127 to 128 atoms): 96 to 220 s each on one H200.", "r²SCAN+rVV10 single points of a cluster lifted off its slab, with the search for lower states, in the DFT code (2 atoms): 143 s on 8 vCPUs (Intel Xeon).", "r²SCAN+rVV10 relaxation of a clean slab (126 atoms): 274 s on 16 vCPUs (AMD EPYC).", "test of whether clusters break a slab's bonds, on the learned potential PET-MAD-S v1.6.0 (130 atoms): 202 s on 4 vCPUs (Intel Xeon).", "test of whether clusters break a slab's bonds, on the learned potential PET-OMat-S v1.0.0 (130 atoms): 172 s on 4 vCPUs (Intel Xeon).", "drawing of a cluster's random starts, 14 runs (127 to 132 atoms): 2 to 3 s each on 4 vCPUs (AMD EPYC).", "r²SCAN+rVV10 points that relax a cluster (first steps chosen on PET-OMat-S v1.0.0, corrected to them), in the DFT code, 2 runs (127 atoms): 1,484 to 1,641 s each on 8 vCPUs (Intel Xeon).", "r²SCAN+rVV10 points that relax a cluster, with the search for lower states (first steps chosen on PET-OMat-S v1.0.0, corrected to them), in the DFT code (127 atoms): 1,568 s on 16 vCPUs (Intel Xeon).", "PBEsol relaxation of a clean slab, 2 runs (126 atoms): 44 to 120 s each on 16 vCPUs (AMD EPYC).", "rev-vdW-DF2 relaxation of a clean slab, 2 runs (126 atoms): 45 to 141 s each on 16 vCPUs (AMD EPYC).", "r²SCAN+rVV10 single point of a clean slab, with the search for lower states, in the DFT code (126 atoms): 204 s on 16 vCPUs (AMD EPYC).", "r²SCAN+rVV10 states of a free atom in the DFT code (1 atoms): 34 s on 8 vCPUs (AMD EPYC).", "r²SCAN+rVV10 relaxation of a bulk metal in the DFT code (1 atoms): 11 s on 8 vCPUs (AMD EPYC).", "r²SCAN+rVV10 single point of a clean slab, for its band edges, in the DFT code (126 atoms): 11 s on one H200.", "PBEsol single point of a clean slab, with the search for lower states, in the DFT code (126 atoms): 107 s on 16 vCPUs (AMD EPYC).", "PBEsol states of a free atom in the DFT code (1 atoms): 13 s on 8 vCPUs (AMD EPYC).", "PBEsol relaxation of a bulk metal in the DFT code (1 atoms): 8 s on 8 vCPUs (AMD EPYC).", "rev-vdW-DF2 single point of a clean slab, with the search for lower states, in the DFT code (126 atoms): 108 s on 16 vCPUs (AMD EPYC).", "rev-vdW-DF2 states of a free atom in the DFT code (1 atoms): 24 s on 8 vCPUs (AMD EPYC).", "rev-vdW-DF2 relaxation of a bulk metal in the DFT code (1 atoms): 8 s on 8 vCPUs (AMD EPYC).", "HSE06+D3(BJ) single point of a clean slab, with the search for lower states, in the DFT code (126 atoms): 60 s on one H200.", "HSE06+D3(BJ) states of a free atom in the DFT code (1 atoms): 25 s on 8 vCPUs (AMD EPYC).", "HSE06+D3(BJ) single point of a clean slab, for its band edges, in the DFT code (126 atoms): 9 s on one H200."]}